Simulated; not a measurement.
{"material": "amorphous Si₁₃Ga₅Se₅₉Te₂₃", "family": "chalcogenide glasses", "design": {"Ge": 0, "As": 0, "Sb": 0, "Si": 13, "Ga": 5, "chalcogens": {"Se": 72, "Te": 28}}, "nominal_atomic_percent": {"Si": 13, "Ga": 5, "Se": 59.04, "Te": 22.96}, "method": "One small cell of this glass, which a learned potential quenched from the melt. r²SCAN-D3 in the DFT code relaxed the atoms without spin, in a cell whose volume the potential had set, and HSE06 was run on the result. A gap lies between a cell's highest filled and lowest empty levels at Γ. The gap without tail states leaves about four orbitals per hundred atoms out of each band. The formation energy is from the elements' crystals, with no correction. The quench is many orders of magnitude faster than any real melt's, and the glass has no hydrogen or pores, so a deposited film may be denser or lighter. This composition may crystallise or unmix when it is really melted. In tests r²SCAN-D3 lowered the potential's resting cells by 20 to 75 meV/atom, so the potential's structures are approximate.", "check_against_measurements": "None of these values has been checked against measurements.", "atoms_in_the_cell": {"Ga": 4, "Se": 46, "Si": 10, "Te": 18}, "shows_crystalline_order": false, "formation_energy_ev_per_atom": -0.197, "r2scan_gap_ev": 0.67, "r2scan_gap_without_tail_states_ev": 1.477, "hse06_gap_ev": 0.993, "hse06_gap_without_tail_states_ev": 1.981, "relaxation": {"converged": true, "steps": 35, "energy_change_ev": -2.64, "largest_force_left_ev_per_angstrom": 0.029}, "structure_from_the_learned_potential": {"cubic_cell_side_angstrom": 13.641, "positions_angstrom": {"Ga": [[5.277, 0.64, 10.556], [6.306, 11.94, 12.646], [1.757, 0.303, 9.802], [4.521, 3.1, 8.801]], "Se": [[1.652, 6.143, 9.255], [6.291, 0.759, 12.779], [4.813, 13.356, 3.339], [0.111, 1.083, 13.287], [2.788, 13.262, 7.717], [11.016, 10.409, 1.493], [3.44, 0.928, 1.841], [11.65, 0.469, 2.701], [13.153, 6.26, 1.371], [0.724, 11.66, 1.206], [12.453, 8.281, 6.516], [10.684, 11.467, 5.117], [8.499, 11.022, 12.478], [1.507, 1.165, 3.18], [8.442, 5.692, 5.217], [10.081, 0.447, 7.85], [6.257, 1.487, 8.588], [2.331, 4.066, 0.778], [6.283, 4.854, 5.741], [7.794, 8.724, 1.699], [9.441, 13.488, 10.027], [3.291, 3.547, 6.777], [2.065, 12.07, 11.329], [5.207, 11.794, 10.365], [10.013, 5.544, 12.867], [12.077, 11.693, 11.837], [9.702, 3.701, 5.21], [13.378, 1.006, 6.197], [8.313, 12.487, 2.365], [13.565, 4.756, 11.512], [10.621, 5.661, 9.013], [5.43, 5.253, 9.452], [3.239, 2.064, 10.708], [13.174, 1.295, 9.923], [5.211, 1.297, 5.043], [10.41, 9.568, 9.285], [5.688, 8.162, 12.162], [4.351, 7.612, 1.764], [2.046, 7.379, 12.474], [12.998, 11.699, 8.116], [12.645, 9.44, 12.307], [5.006, 11.128, 0.82], [1.161, 11.54, 4.76], [2.222, 9.754, 7.902], [4.102, 9.368, 4.569], [8.533, 2.584, 1.481]], "Si": [[4.135, 6.903, 13.26], [8.798, 10.689, 1.05], [0.062, 0.129, 1.722], [0.855, 12.715, 6.7], [12.355, 0.257, 8.102], [5.771, 9.013, 0.652], [0.369, 12.515, 12.756], [10.512, 12.099, 2.911], [0.96, 5.578, 13.38], [2.097, 9.652, 5.627]], "Te": [[8.945, 1.552, 12.812], [10.454, 8.911, 5.043], [5.711, 3.419, 3.729], [11.469, 3.474, 12.467], [0.701, 7.668, 4.922], [1.05, 4.209, 7.71], [12.066, 4.581, 4.861], [8.864, 7.55, 9.128], [3.538, 7.548, 8.169], [8.673, 5.123, 1.352], [9.048, 3.66, 8.96], [7.216, 4.315, 10.994], [6.512, 9.42, 7.544], [4.573, 4.432, 13.172], [7.539, 11.522, 9.105], [12.539, 3.903, 2.223], [5.364, 11.233, 5.769], [12.604, 8.426, 9.991]]}}, "structure_relaxed_by_dft": {"cubic_cell_side_angstrom": 13.641, "positions_angstrom": {"Ga": [[5.418, 0.6, 10.416], [6.196, 11.859, 12.721], [1.689, 0.148, 9.598], [4.421, 3.158, 8.88]], "Se": [[1.388, 6.007, 9.102], [6.134, 0.719, 12.786], [5.212, 0.363, 2.893], [0.398, 1.051, 13.291], [2.779, 13.409, 7.5], [10.872, 10.036, 1.517], [3.388, 1.233, 1.782], [11.593, 0.199, 2.28], [12.522, 6.506, 1.609], [0.794, 11.502, 1.039], [13.267, 8.058, 6.351], [11.397, 11.211, 4.993], [8.375, 10.931, 12.695], [1.441, 1.109, 3.165], [8.216, 6.195, 5.023], [10.089, 0.359, 7.627], [6.375, 1.749, 8.585], [1.991, 4.548, 1.315], [6.003, 5.552, 5.193], [7.535, 8.604, 1.868], [9.327, 13.309, 9.763], [3.5, 3.627, 6.728], [2.065, 11.952, 11.155], [5.511, 11.757, 10.292], [9.844, 5.343, 12.773], [11.986, 12.022, 11.843], [9.216, 4.043, 5.274], [13.169, 0.742, 5.884], [8.437, 12.231, 2.758], [13.351, 4.799, 11.902], [10.483, 5.619, 8.778], [4.964, 5.193, 10.077], [3.275, 1.77, 10.584], [13.176, 1.279, 9.689], [5.972, 2.072, 4.346], [10.659, 9.308, 8.542], [5.314, 8.155, 12.308], [4.156, 7.472, 1.896], [1.51, 7.735, 12.891], [13.198, 11.635, 8.024], [11.984, 9.68, 12.168], [4.808, 11.113, 0.864], [1.585, 11.382, 4.677], [2.69, 10.012, 7.923], [4.861, 9.431, 4.686], [8.709, 2.474, 1.375]], "Si": [[3.641, 6.965, 13.347], [8.657, 10.514, 1.257], [0.163, 13.602, 1.658], [0.935, 12.633, 6.47], [12.349, 0.112, 7.942], [5.533, 8.956, 0.816], [0.445, 12.475, 12.621], [10.704, 11.814, 2.927], [0.522, 5.846, 0.161], [2.785, 9.682, 5.668]], "Te": [[8.638, 1.412, 12.753], [11.395, 8.618, 4.771], [5.576, 4.24, 2.992], [11.545, 3.421, 13.014], [1.72, 7.512, 4.986], [1.142, 4.321, 7.25], [11.629, 4.819, 5.327], [9.099, 7.544, 9.654], [3.366, 7.717, 8.851], [8.101, 4.979, 1.158], [8.574, 3.796, 8.847], [7.406, 4.86, 11.13], [6.422, 8.039, 8.193], [3.616, 4.51, 12.889], [7.954, 11.176, 9.359], [12.211, 4.183, 2.703], [6.45, 10.251, 6.521], [12.677, 8.645, 9.997]]}}, "run_times": ["a learned potential's quench at 0.5 K/ps in LAMMPS, 4 melts to a run, 4 runs (400 to 401 atoms): 6,462 to 7,007 s each on 4 vCPUs (AMD EPYC).", "a learned potential's quench of 6 small cells in LAMMPS (78 atoms): 236 s on 4 vCPUs (AMD EPYC).", "r²SCAN-D3 relaxation, 6 runs (78 to 80 atoms): 177 to 716 s each on 16 vCPUs (AMD EPYC, Intel Xeon).", "r²SCAN-D3 single point, 6 runs (78 to 80 atoms): 9 to 51 s each on 16 vCPUs (AMD EPYC, Intel Xeon).", "HSE06 single point, 6 runs (78 to 80 atoms): 25 to 68 s each on 16 vCPUs (AMD EPYC, Intel Xeon)."]}